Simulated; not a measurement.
{"formula": "Sc7CCl12", "space_group": "R3", "property": "orbital make-up of the electronic states", "method": {"name": "r²SCAN, with Löwdin's projections of the states", "program": "our DFT code", "known_error": "In our tests on 61 crystals, our DFT code and VASP agreed within 0.05 eV on a centre and 1 point on a share nine times in ten, but another choice of orbitals often changes a share by 10 to 60% of itself, and typically moves a centre by 0.1 eV, or by 0.3 for an early metal's d and 0.7 for a metal's p."}, "notes": ["Our DFT code projects the states on free atoms' orbitals, made orthogonal by Löwdin's method, and our own script averages over energy, so counts and shares are approximate.", "A shell's centre is the mean energy of the middle 80% of its filled states, over all its element's atoms, and its marks are the means around their 10% and 90% points. Its count includes its share of the bonds, so a formally empty shell has one too.", "Energies are from the Fermi level, and states are counted down to −17 eV. A shell may have gaps between its marks, so its centre is a mean and needn't be a level. Weight in a distant band can pull a mark far out, and the centre too.", "Densities of states are of both spins, and are converged to about 5%, except beside narrow peaks and in dips. Those at the Fermi level are averaged over about 0.1 eV, so beside a steep edge they take in its tail.", "The rest of the states lies in shells that aren't named, such as most elements' outer s, or in no orbital, as between the atoms. Most metals' empty p shells aren't projected on, so their neighbours' counts and shares take in part of that weight.", "The d shell of Sc is wide enough to take in part of the neighbours' states, so its weight in the filled states and at the Fermi level can be too high.", "The remaining notes are on the crystal's structure and ground state.", "Without a U, r²SCAN can turn an insulating oxide or halide with moments into a metal.", "r²SCAN can give a metal moments that are too large, or that the real one lacks, and can choose the wrong order."], "caution": "The crystal's structure or ground state is in some doubt; see the notes after the results.", "structure": {"cell": {"a": 13.012, "c": 8.823}, "sites": [["Sc", "3a", 0, 0, 0], ["Sc", "9b", 0.0427, 0.1568, 0.3278], ["Sc", "9b", 0.1617, 0.1176, 0.6206], ["C", "3a", 0, 0, 0.4815], ["Cl", "9b", 0.0245, 0.5843, 0.1394], ["Cl", "9b", 0.0484, 0.1728, 0.8127], ["Cl", "9b", 0.1043, 0.3583, 0.1484], ["Cl", "9b", 0.1856, 0.1336, 0.1446]], "relaxed_in": "r²SCAN", "starting_structure": "a guess, made by putting other elements into another crystal's structure, and relaxing or resizing it with learned potentials"}, "values": {"filled_shells": {"Sc 3d": {"electrons_per_atom": 1.7, "centre_eV": -3.33, "lower_mark_eV": -6.9, "upper_mark_eV": -0.2}, "C 2p": {"electrons_per_atom": 3.5, "centre_eV": -3.18, "lower_mark_eV": -3.8, "upper_mark_eV": -3.1}, "Cl 3p": {"electrons_per_atom": 5.4, "centre_eV": -5.86, "lower_mark_eV": -7.0, "upper_mark_eV": -4.7}}, "states_at_the_fermi_level_per_eV_per_atom": 0.28, "mean_states_per_eV_per_atom_in_ranges_from_the_fermi_level": {"−1.5 to 0 eV": 0.17, "−0.3 to 0 eV": 0.33, "0 to 0.3 eV": 0.18, "0 to 1.5 eV": 0.35}, "shares_at_the_fermi_level_percent": {"Sc 3d": 92, "Cl 3p": 4, "the rest": 3}, "states_at_the_fermi_level_per_eV_per_atom_of_its_element": {"Sc 3d": 0.74, "C 2p": 0.005, "Cl 3p": 0.019}}, "ground_state": {"method": "r²SCAN", "program": "our DFT code", "energy_above_hull_meV_per_atom": 0, "magnetic_order": "ferrimagnetic", "kind_of_order_is_decided_in_this_method": false}, "notes_on_the_results": {"notes": ["Within 1.5 eV of the Fermi level the density of states, per eV and atom and averaged over about 0.1 eV, is highest (0.92) at the upper end of that range. Unaveraged, it is under 0.002, as in a gap or a very light band, from about −3.03 to −0.73 eV.", "The remaining notes are on the crystal's structure and ground state.", "The magnetic order is undecided, since the lowest states are too close to rank with confidence.", "The Sc ions lie on a symmetry axis and, by a rough count from the net moment, may have their d level partly filled. Uniform strains that split it led to no clearly lower state, but no run started from a Jahn–Teller distortion that alternates from ion to ion. So r²SCAN could have missed a gap that needs such a distortion, or an order of the orbitals or charges."]}, "run_times": {"this_property": ["Our DFT code, r²SCAN single point with density of states (20 atoms, 5×5×5 k-mesh, 10×10×10 k-mesh for the density of states, spin-polarised): 2.9 min on 16 vCPUs (AMD EPYC)."]}}